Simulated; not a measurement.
{"formula": "Sr4SnTe5", "space_group": "I4", "property": "Bader charges", "method": {"name": "r²SCAN+rVV10, with Bader's analysis of the density", "program": "our DFT code", "known_error": "In our tests on over 100 crystals, our DFT code's and VASP's mean charges of an element differed by 0.01 e in the median, and by about 0.3 e at most, in perchlorates, where our DFT code's match a calculation with all the electrons."}, "notes": ["Sites are numbered by element in the order of the structure's list, and are given only where an element's atoms differ by 0.05 e or more.", "A Bader charge is not an oxidation state: in a salt it's usually smaller, and in an alloy it also counts how the atoms share the space.", "Our own script averages the atoms' charges, and gives any maximum of the density on a bond between two like atoms of a non-metal or metalloid to those atoms.", "The values leave out spin–orbit coupling.", "The remaining notes are on the crystal's structure and ground state.", "The gap in r²SCAN+rVV10 is typically 20 to 30% too narrow, by our tests."], "values": {"mean_charges_e": {"Sr": 1.48, "Sn": 0.76, "Te": -1.33}, "charges_of_unlike_sites_e": {"Te1": -1.21, "Te2": -1.37}, "mean_basin_volumes_Å3": {"Sr": 20.6, "Sn": 27.5, "Te": 50.7}}, "structure": {"cell": {"a": 10.467, "c": 6.631}, "sites": [["Sr", "8c", 0.0996, 0.3, 0], ["Sn", "2a", 0, 0, 0.4781], ["Te", "2a", 0, 0, 0.0229], ["Te", "8c", 0.0982, 0.2948, 0.4993]], "relaxed_in": "r²SCAN+rVV10", "starting_structure": "a guess, made by putting other elements into a known structure and scaling its cell"}, "ground_state": {"method": "r²SCAN+rVV10", "program": "our DFT code", "energy_above_hull_meV_per_atom": 23, "magnetic_order": "none"}, "run_times": {"this_property": ["Our DFT code, r²SCAN+rVV10 single point with Bader charges (10 atoms, 108 k-points): 42 s on 4 vCPUs (AMD EPYC)."]}}